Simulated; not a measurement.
{"series": "The (111) films of Rh (fcc), with H on the upper face", "what_changes": "the thickness", "about": "These values are gathered from the members' own records, and the series may have further members that aren't given here. A pair of members is compared in the methods that have both. The methods disagree on it if two put it in opposite orders, each by more than any stated margin, and it's otherwise too close to tell if one is within that margin. Signs are counted likewise. A percentage is null where the mean size is within the margin. Agreement between methods doesn't show that they're right.", "quantities": [{"quantity": "the ballistic conductance per area along [10-1], in 1/(fΩ m²)", "methods_and_checks": ["Plane-wave DFT in VASP, for perfect, free-standing cuts through the crystal, relaxed in r²SCAN, and scaled to each other method's lattice. The cover has one atom in every 2 repeats of the bare film, or 8.0 per nm². It's perfectly ordered, so it changes the bands but scatters nothing. Its atoms lie 2.7 Å apart, in rows that are 4.7 Å apart and run at 60° to [10-1] and 30° to [1-21]. Sizes are nominal. The ballistic conductance counts the open channels at 300 K, and isn't a resistivity. It hasn't been checked against measurements."], "members": [{"member": "0.66 nm, of Rh6H", "note": "It has moments in r²SCAN, unlike the bulk in these runs. r²SCAN tends to overestimate a metal's moments, so they may be too large or spurious. The methods differ by over half on the largest moment, which is part of their spread.", "r²SCAN": 1.63, "PBEsol": 1.8, "RPBE": 1.73}, {"member": "1.10 nm, of Rh10H", "note": "It has moments in r²SCAN, unlike the bulk in these runs. r²SCAN tends to overestimate a metal's moments, so they may be too large or spurious. The methods differ by over half on the largest moment, which is part of their spread.", "r²SCAN": 1.65, "PBEsol": 1.7, "RPBE": 1.64}, {"member": "1.76 nm, of Rh16H", "note": "It has moments in r²SCAN, unlike the bulk in these runs. r²SCAN tends to overestimate a metal's moments, so they may be too large or spurious. The methods differ by over half on the largest moment, which is part of their spread. Of the bare film. The density hadn't fully settled in the relaxation's last step, so the structure and the moments that are listed with it are less sure. Of the bare film. The largest moment in r²SCAN was 0.44 μB in the relaxation, and 0.25 μB in a final run from those moments, with a narrower smearing and denser k-points, so the moments are unsure.", "r²SCAN": 1.67, "PBEsol": 1.69, "RPBE": 1.63}, {"member": "3.08 nm, of Rh28H", "note": "It has moments in r²SCAN, unlike the bulk in these runs. r²SCAN tends to overestimate a metal's moments, so they may be too large or spurious. The methods differ by over half on the largest moment, which is part of their spread.", "r²SCAN": 1.66, "PBEsol": 1.7, "RPBE": 1.63}], "agreement": {"margin": 0.07, "all methods": {"on_each_member's_sign": {"agree": 4, "disagree": 0}, "on_each_pair's_order": {"agree": 0, "disagree": 0, "too_close_to_tell": 6}}, "PBEsol against r²SCAN": {"on_each_member's_sign": {"agree": 4, "disagree": 0}, "on_each_pair's_order": {"agree": 0, "disagree": 0, "too_close_to_tell": 6}, "mean_difference": 0.07, "mean_absolute_difference_as_percent_of_the_mean_size": 4.2, "mean_absolute_difference_in_changes_between_members_as_percent_of_their_mean_size": null}, "RPBE against r²SCAN": {"on_each_member's_sign": {"agree": 4, "disagree": 0}, "on_each_pair's_order": {"agree": 0, "disagree": 0, "too_close_to_tell": 6}, "mean_difference": 0.005, "mean_absolute_difference_as_percent_of_the_mean_size": 2.7, "mean_absolute_difference_in_changes_between_members_as_percent_of_their_mean_size": null}}}, {"quantity": "the ballistic conductance per area along [1-21], in 1/(fΩ m²)", "methods_and_checks": ["Plane-wave DFT in VASP, for perfect, free-standing cuts through the crystal, relaxed in r²SCAN, and scaled to each other method's lattice. The cover has one atom in every 2 repeats of the bare film, or 8.0 per nm². It's perfectly ordered, so it changes the bands but scatters nothing. Its atoms lie 2.7 Å apart, in rows that are 4.7 Å apart and run at 60° to [10-1] and 30° to [1-21]. Sizes are nominal. The ballistic conductance counts the open channels at 300 K, and isn't a resistivity. It hasn't been checked against measurements."], "members": [{"member": "0.66 nm, of Rh6H", "note": "It has moments in r²SCAN, unlike the bulk in these runs. r²SCAN tends to overestimate a metal's moments, so they may be too large or spurious. The methods differ by over half on the largest moment, which is part of their spread.", "r²SCAN": 1.68, "PBEsol": 1.82, "RPBE": 1.75}, {"member": "1.10 nm, of Rh10H", "note": "It has moments in r²SCAN, unlike the bulk in these runs. r²SCAN tends to overestimate a metal's moments, so they may be too large or spurious. The methods differ by over half on the largest moment, which is part of their spread.", "r²SCAN": 1.67, "PBEsol": 1.71, "RPBE": 1.66}, {"member": "1.76 nm, of Rh16H", "note": "It has moments in r²SCAN, unlike the bulk in these runs. r²SCAN tends to overestimate a metal's moments, so they may be too large or spurious. The methods differ by over half on the largest moment, which is part of their spread. Of the bare film. The density hadn't fully settled in the relaxation's last step, so the structure and the moments that are listed with it are less sure. Of the bare film. The largest moment in r²SCAN was 0.44 μB in the relaxation, and 0.25 μB in a final run from those moments, with a narrower smearing and denser k-points, so the moments are unsure.", "r²SCAN": 1.7, "PBEsol": 1.71, "RPBE": 1.64}, {"member": "3.08 nm, of Rh28H", "note": "It has moments in r²SCAN, unlike the bulk in these runs. r²SCAN tends to overestimate a metal's moments, so they may be too large or spurious. The methods differ by over half on the largest moment, which is part of their spread.", "r²SCAN": 1.71, "PBEsol": 1.74, "RPBE": 1.66}], "agreement": {"margin": 0.07, "all methods": {"on_each_member's_sign": {"agree": 4, "disagree": 0}, "on_each_pair's_order": {"agree": 0, "disagree": 0, "too_close_to_tell": 6}}, "PBEsol against r²SCAN": {"on_each_member's_sign": {"agree": 4, "disagree": 0}, "on_each_pair's_order": {"agree": 0, "disagree": 0, "too_close_to_tell": 6}, "mean_difference": 0.055, "mean_absolute_difference_as_percent_of_the_mean_size": 3.3, "mean_absolute_difference_in_changes_between_members_as_percent_of_their_mean_size": null}, "RPBE against r²SCAN": {"on_each_member's_sign": {"agree": 4, "disagree": 0}, "on_each_pair's_order": {"agree": 0, "disagree": 0, "too_close_to_tell": 6}, "mean_difference": -0.0125, "mean_absolute_difference_as_percent_of_the_mean_size": 2.8, "mean_absolute_difference_in_changes_between_members_as_percent_of_their_mean_size": null}}}, {"quantity": "the adsorption energy over half a molecule, in eV", "methods_and_checks": ["Plane-wave DFT in VASP, for perfect, free-standing cuts through the crystal, relaxed in r²SCAN, and scaled to each other method's lattice. The cover has one atom in every 2 repeats of the bare film, or 8.0 per nm². It's perfectly ordered, so it changes the bands but scatters nothing. Its atoms lie 2.7 Å apart, in rows that are 4.7 Å apart and run at 60° to [10-1] and 30° to [1-21]. Sizes are nominal. The ballistic conductance counts the open channels at 300 K, and isn't a resistivity. It hasn't been checked against measurements."], "members": [{"member": "0.66 nm, of Rh6H", "note": "It has moments in r²SCAN, unlike the bulk in these runs. r²SCAN tends to overestimate a metal's moments, so they may be too large or spurious. The methods differ by over half on the largest moment, which is part of their spread.", "r²SCAN": -0.52, "PBEsol": -0.63, "RPBE": -0.29}, {"member": "1.10 nm, of Rh10H", "note": "It has moments in r²SCAN, unlike the bulk in these runs. r²SCAN tends to overestimate a metal's moments, so they may be too large or spurious. The methods differ by over half on the largest moment, which is part of their spread.", "r²SCAN": -0.59, "PBEsol": -0.74, "RPBE": -0.39}, {"member": "1.76 nm, of Rh16H", "note": "It has moments in r²SCAN, unlike the bulk in these runs. r²SCAN tends to overestimate a metal's moments, so they may be too large or spurious. The methods differ by over half on the largest moment, which is part of their spread. Of the bare film. The density hadn't fully settled in the relaxation's last step, so the structure and the moments that are listed with it are less sure. Of the bare film. The largest moment in r²SCAN was 0.44 μB in the relaxation, and 0.25 μB in a final run from those moments, with a narrower smearing and denser k-points, so the moments are unsure.", "r²SCAN": -0.57, "PBEsol": -0.72, "RPBE": -0.37}, {"member": "3.08 nm, of Rh28H", "note": "It has moments in r²SCAN, unlike the bulk in these runs. r²SCAN tends to overestimate a metal's moments, so they may be too large or spurious. The methods differ by over half on the largest moment, which is part of their spread.", "r²SCAN": -0.57, "PBEsol": -0.71, "RPBE": -0.37}], "agreement": {"margin": 0.03, "all methods": {"on_each_member's_sign": {"agree": 4, "disagree": 0}, "on_each_pair's_order": {"agree": 3, "disagree": 0, "too_close_to_tell": 3}}, "PBEsol against r²SCAN": {"on_each_member's_sign": {"agree": 4, "disagree": 0}, "on_each_pair's_order": {"agree": 3, "disagree": 0, "too_close_to_tell": 3}, "mean_difference": -0.138, "mean_absolute_difference_as_percent_of_the_mean_size": 24.4, "mean_absolute_difference_in_changes_between_members_as_percent_of_their_mean_size": 61.9}, "RPBE against r²SCAN": {"on_each_member's_sign": {"agree": 4, "disagree": 0}, "on_each_pair's_order": {"agree": 3, "disagree": 0, "too_close_to_tell": 3}, "mean_difference": 0.207, "mean_absolute_difference_as_percent_of_the_mean_size": 36.9, "mean_absolute_difference_in_changes_between_members_as_percent_of_their_mean_size": 42.9}}}]}